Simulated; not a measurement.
{"material": "R-3 NiTiO₃(10-11) on I4/mmm Ba₂ZrS₄(001)", "family": "junctions of semiconductors and insulators", "design": {"substrate": "Ba2ZrS4", "film": "NiTiO3", "fit": 1}, "method": "One abrupt interface between two stoichiometric slabs in vacuum, at 0 K, with the film strained to the substrate. Indices are on the axes of each space group's standard setting. Each crystal was relaxed beforehand in r²SCAN+rVV10 in VASP. The learned potential PET-MAD ranked its faces and endings, and with D3 chose the arrangement, and but for magnetic metals and some other magnets set the film's thinning and inner displacements and each slab's far face, which DFT holds as they are. r²SCAN+rVV10 in our DFT code (PAW, 480 eV, dipole correction) relaxed up to 6 Å on each side of the interface, and the same atoms of each slab alone, for up to three pairs of endings. The values are those of the pair with the highest work of separation less the cost of its two cuts, which is the potential's less what the bare slabs gain in DFT. Band edges are those of the unstrained bulk crystals in HSE06, plus any spin–orbit shift from r²SCAN in VASP, lined up by the atoms' potentials in each slab's middle, and followed to the interface along any field there.", "check_against_measurements": {"summary": "The valence offsets were compared with published measurements on 103 pairs, whatever face was measured, and the conduction offsets on 40, many of them derived from measured gaps. They were 0.91 and 0.93 eV off (root mean square). Half of the valence offsets were within 0.38 eV, but 19 missed by over 1 eV, and the worst by 3.9 eV. Sorted afterwards, those with a face that is said to be made neutral by a partly filled plane, or with a warning of a field, did no better than predicting no change, and those with a gap of over 6 eV were about 1.2 eV off. The work and the dipole are unchecked. About a fifth of the library was added after this comparison: most of its magnets, ordered alloys and semimetals, every crystal of over 24 atoms, and those with Pr, Nd or a noble gas.", "properties": {"valence offset": {"bar": "missed, with a mean error in a change of 0.92 eV, against a bar of 0.35 and 1.76 for predicting no change", "least_change_taken_as_resolved": "0.95 eV"}, "conduction offset": {"bar": "missed, with a mean error in a change of 0.70 eV, against a bar of 0.35 and 1.42 for predicting no change", "least_change_taken_as_resolved": "0.95 eV"}}}, "known_limit": "Our DFT code often warns that a k-mesh, which is shifted off Γ, lacks the crystal's symmetry. For 107 bulk crystals with that warning, the HSE06 gaps were within 0.1 eV of VASP's. Its effect on the slabs is untested.", "warnings": ["HSE06 can miss a magnet's gap by over 1 eV. It makes those of iron(III)'s and chromium(III)'s oxides too wide, and those of manganese(II)'s compounds too narrow.", "Nothing tests how far the two crystals would react in time, or whether this interface could be grown. Other faces, endings or oxygen contents can give very different values."], "substrate": {"formula": "Ba2ZrS4", "space_group": "I4/mmm", "lattice_lengths_A": [4.958, 4.958, 15.764], "face": "(001)", "cells_in_the_ending": 1, "outer_planes_before_relaxing": "S, Ba at 0.3 Å, ZrS₂ at 2.6 Å", "on_the_relaxed_bare_face": "each element's outermost atom lies at a depth of 0.0 Å for S, 0.4 Å for Ba and 2.5 Å for Zr", "hse06_gap_eV": 1.36, "r2scan_rvv10_gap_without_spin_orbit_coupling_eV": 0.9, "spin_orbit_coupling_included": true, "bare_ionisation_energy_eV": 4.93, "bare_electron_affinity_eV": 3.57}, "film": {"formula": "NiTiO3", "space_group": "R-3", "lattice_lengths_A": [5.018, 5.018, 13.658], "face": "(10-11)", "cells_in_the_ending": 1, "outer_planes_before_relaxing": "O₂, Ni₂ at 0.4 Å, O₂ at 0.8 Å, Ti₂ at 1.2 Å", "on_the_relaxed_bare_face": "each element's outermost atom lies at a depth of 0.0 Å for O, 0.5 Å for Ni and 1.1 Å for Ti", "note": "The lattice lengths are the unstrained crystal's, and the bare levels the strained film's.", "hse06_gap_eV": 4.17, "r2scan_rvv10_gap_without_spin_orbit_coupling_eV": 2.34, "spin_orbit_coupling_included": false, "bare_ionisation_energy_eV": 7.35, "bare_electron_affinity_eV": 3.18}, "fit": "1 cell of NiTiO₃(10-11) on 2 of Ba₂ZrS₄(001), with [1-210] along [010], in 49.2 Å² and 142 atoms; the film is strained by +3.8% and −1.2% in the plane and +0.1% along its normal", "values": {"valence_offset_eV": -0.87, "conduction_offset_eV": 1.94, "work_of_separation_J_per_m2": 1.01, "shortest_distance_across_A": 2.35, "interface_dipole_eV": 1.55, "alignment": "straddling (type I), with the lower conduction edge in Ba₂ZrS₄ and the higher valence edge in Ba₂ZrS₄"}, "standard_errors": {}, "definitions": {"valence_offset_eV": "The film's valence edge less the substrate's.", "conduction_offset_eV": "The film's conduction edge less the substrate's.", "work_of_separation_J_per_m2": "The energy to part the interface into two relaxed slabs, with the film still strained.", "shortest_distance_across_A": "The shortest distance between an atom of the substrate and one of the film.", "interface_dipole_eV": "How far joining raises the film's levels against the substrate's, from where a common vacuum level puts them."}, "search": ["the learned potential PET-MAD, with D3's dispersion, relaxed 32 placings, and has a work of separation of 1.03 J/m² for this one", "Ba₂ZrS₄ ends, before relaxing and in one cell of its face, in S, Ba at 0.3 Å, ZrS₂ at 2.6 Å", "NiTiO₃ ends, before relaxing and in one cell of its face, in O₂, Ni₂ at 0.4 Å, O₂ at 0.8 Å, Ti₂ at 1.2 Å", "the potential has no spin, and was given Mg in place of Ni"], "other_endings": [], "bonding": "shortest distance across 2.35 Å (Ni–S, the film's atom first); contacts within 1.17 times their covalent radii and 0.7 Å of both atoms' shortest: Ni–S 4.1 per nm² at 2.35–2.49 Å, O–Ba 4.1 per nm² at 2.55–2.59 Å", "magnetism": ["bulk NiTiO₃ is antiferromagnetic, with 1.6 µB on Ni, which came lowest from 8 collinear starts in VASP's r²SCAN before it was relaxed, by 3 meV for each magnetic atom; longer and non-collinear orders weren't tried, and the real crystal's may differ", "in our DFT code's spheres, which differ from VASP's, its magnetic atoms nearest the interface have 1.6 µB on Ni, against 1.5 µB on Ni at the bare face; inside the slab they have 1.6 µB on Ni", "NiTiO₃'s cells are counted as magnetic ones, and its slab's moments needn't cancel", "with spins started as in the bulk, the joined cell has 0.0 µB, and its parts 0.0"], "moments_of_the_structures_atoms_bohr_magnetons": [-0.0, -0.0, 0.0, 0.0, 0.0, 0.0, 0.0, -0.0, 0.0, 0.0, 0.0, -0.0, -0.0, 0.0, -0.0, -0.0, 0.01, 0.0, -0.0, -0.0, 0.05, 0.0, 0.0, -0.0, -0.0, 0.0, 0.0, -0.0, 0.0, -0.0, -0.0, -0.0, 0.0, 0.0, 0.0, 0.0, -0.0, -0.01, -0.0, 0.0, -0.0, -0.04, -0.05, 0.05, 1.56, -1.56, -0.03, 0.03, -0.02, 0.02, -0.1, 0.1, -0.1, 0.1, -0.03, 0.03, -0.07, 0.07, 1.63, -1.63, -0.07, 0.07, -0.07, 0.07, 1.63, -1.63, -0.07, 0.07, -0.04, 0.04, -0.07, 0.07, -0.08, 0.08, -0.04, 0.04, -0.07, 0.07, 1.63, -1.63, -0.06, 0.06, -0.06, 0.06, 1.62, -1.62, -0.07, 0.07, -0.03, 0.03, -0.07, 0.07, -0.07, 0.07, -0.03, 0.03, -0.07, 0.07, 1.62, -1.62, -0.06, 0.06, -0.06, 0.06, 1.62, -1.62, -0.07, 0.07, -0.04, 0.04, -0.08, 0.08, -0.07, 0.06, -0.04, 0.04, -0.07, 0.08, 1.62, -1.61, -0.07, 0.07, -0.07, 0.07, 1.63, -1.63, -0.07, 0.07, -0.03, 0.03, -0.09, 0.07, -0.07, 0.09, -0.03, 0.03, -0.03, 0.04, 1.56, -1.57, -0.06, 0.04], "structure": {"cell_A": [[4.958, 0.0, 0.0], [0.0, 9.917, 0.0], [0.0, 0.0, 57.6]], "symbols": "S Ba Zr S S Ba S S Ba Zr S S Ba S S Ba Zr S S Ba S S Ba Zr S S Ba S S Ba Zr S S Ba S S Ba Zr S S Ba S O O Ni Ni O O Ti Ti O O O O Ti Ti O O Ni Ni O O O O Ni Ni O O Ti Ti O O O O Ti Ti O O Ni Ni O O O O Ni Ni O O Ti Ti O O O O Ti Ti O O Ni Ni O O O O Ni Ni O O Ti Ti O O O O Ti Ti O O Ni Ni O O O O Ni Ni O O Ti Ti O O O O Ti Ti O O Ni Ni O O", "substrate_atoms": 42, "positions_from_the_learned_potential_A": [[4.95, 4.95, 7.28], [2.49, 2.48, 7.72], [0.0, 4.96, 9.82], [2.48, 4.96, 9.85], [0.01, 2.48, 9.85], [2.48, 2.48, 12.09], [0.0, 0.0, 12.43], [2.48, 2.48, 15.16], [0.0, 0.0, 15.5], [2.48, 2.48, 17.74], [4.96, 2.48, 17.74], [2.48, 4.96, 17.74], [4.96, 4.96, 19.97], [2.48, 2.48, 20.31], [4.96, 4.96, 23.04], [2.48, 2.48, 23.38], [4.9, 0.0, 25.65], [2.41, 9.9, 25.57], [0.01, 2.48, 25.56], [2.44, 2.53, 27.77], [4.56, 0.09, 28.17], [4.95, 9.91, 7.28], [2.49, 7.44, 7.72], [0.0, 9.91, 9.82], [2.48, 9.91, 9.85], [0.01, 7.44, 9.85], [2.48, 7.44, 12.09], [0.0, 4.96, 12.43], [2.48, 7.44, 15.16], [0.0, 4.96, 15.5], [2.48, 7.44, 17.74], [4.96, 7.44, 17.74], [2.48, 9.92, 17.74], [4.96, 9.92, 19.97], [2.48, 7.44, 20.31], [4.96, 9.92, 23.04], [2.48, 7.44, 23.38], [0.08, 4.94, 25.57], [2.56, 4.99, 25.57], [0.06, 7.43, 25.67], [2.72, 7.32, 27.8], [0.27, 4.81, 28.18], [2.62, 0.44, 50.32], [0.14, 5.4, 50.32], [3.42, 6.28, 49.82], [0.94, 1.32, 49.82], [4.52, 2.81, 49.45], [2.04, 7.77, 49.45], [3.27, 9.28, 49.11], [0.79, 4.32, 49.11], [0.09, 9.84, 48.78], [2.57, 4.88, 48.78], [1.79, 2.42, 48.39], [4.27, 7.38, 48.39], [3.41, 3.15, 47.98], [0.93, 8.11, 47.98], [2.4, 9.59, 47.55], [4.88, 4.63, 47.55], [3.38, 5.99, 47.04], [0.91, 1.03, 47.04], [4.08, 1.92, 46.72], [1.6, 6.88, 46.72], [0.22, 9.06, 46.2], [2.7, 4.1, 46.2], [0.91, 5.01, 45.82], [3.39, 0.05, 45.82], [1.88, 1.45, 45.33], [4.36, 6.41, 45.33], [0.91, 7.84, 44.98], [3.39, 2.88, 44.98], [2.59, 8.51, 44.58], [0.12, 3.55, 44.58], [4.19, 1.11, 44.18], [1.71, 6.07, 44.18], [0.92, 1.78, 43.78], [3.4, 6.74, 43.78], [4.91, 8.15, 43.4], [2.43, 3.19, 43.4], [0.93, 4.68, 42.95], [3.41, 9.64, 42.95], [1.65, 0.6, 42.57], [4.12, 5.56, 42.57], [2.66, 7.66, 42.05], [0.18, 2.7, 42.05], [3.38, 3.58, 41.67], [0.9, 8.53, 41.67], [4.35, 0.1, 41.22], [1.87, 5.06, 41.22], [3.39, 6.47, 40.84], [0.91, 1.51, 40.84], [0.12, 7.14, 40.43], [2.59, 2.19, 40.43], [1.71, 9.66, 40.04], [4.19, 4.7, 40.04], [3.4, 0.42, 39.63], [0.92, 5.38, 39.63], [2.43, 6.78, 39.25], [4.91, 1.82, 39.25], [3.41, 3.31, 38.8], [0.93, 8.27, 38.8], [4.12, 9.15, 38.42], [1.65, 4.19, 38.42], [0.18, 6.29, 37.91], [2.66, 1.33, 37.91], [0.9, 2.21, 37.52], [3.38, 7.17, 37.52], [1.87, 8.65, 37.08], [4.35, 3.69, 37.08], [0.91, 5.1, 36.69], [3.39, 0.14, 36.69], [2.59, 5.78, 36.29], [0.12, 0.82, 36.29], [4.19, 8.29, 35.89], [1.71, 3.34, 35.89], [0.91, 8.98, 35.5], [3.4, 4.01, 35.48], [4.91, 5.43, 35.13], [2.43, 0.48, 35.13], [0.91, 1.89, 34.64], [3.37, 6.83, 34.69], [1.6, 7.75, 34.27], [4.08, 2.8, 34.25], [2.69, 4.97, 33.75], [0.2, 0.04, 33.78], [3.39, 0.92, 33.37], [0.9, 5.85, 33.37], [4.33, 7.22, 32.98], [1.89, 2.28, 32.9], [3.36, 3.76, 32.49], [0.85, 8.71, 32.54], [0.01, 4.51, 32.01], [2.47, 9.44, 32.0], [1.6, 6.97, 31.66], [4.24, 2.02, 31.65], [3.36, 7.66, 31.51], [1.04, 2.65, 31.34], [2.28, 4.13, 31.05], [4.73, 9.07, 31.16], [3.49, 0.61, 30.49], [0.59, 5.66, 30.49], [3.88, 6.78, 30.08], [1.79, 1.63, 30.1]], "relaxed_positions_A": [[4.95, 4.95, 7.28], [2.49, 2.48, 7.72], [0.0, 4.96, 9.82], [2.48, 4.96, 9.85], [0.01, 2.48, 9.85], [2.48, 2.48, 12.09], [0.0, 0.0, 12.43], [2.48, 2.48, 15.16], [0.0, 0.0, 15.5], [2.48, 2.48, 17.74], [4.96, 2.48, 17.74], [2.48, 4.96, 17.74], [4.96, 4.96, 19.97], [2.48, 2.48, 20.31], [4.96, 4.96, 23.04], [2.48, 2.48, 23.38], [4.89, 0.01, 25.7], [2.41, 9.9, 25.6], [0.03, 2.49, 25.59], [2.51, 2.55, 27.88], [4.54, 0.11, 28.24], [4.95, 9.91, 7.28], [2.49, 7.44, 7.72], [0.0, 9.91, 9.82], [2.48, 9.91, 9.85], [0.01, 7.44, 9.85], [2.48, 7.44, 12.09], [0.0, 4.96, 12.43], [2.48, 7.44, 15.16], [0.0, 4.96, 15.5], [2.48, 7.44, 17.74], [4.96, 7.44, 17.74], [2.48, 9.92, 17.74], [4.96, 9.92, 19.97], [2.48, 7.44, 20.31], [4.96, 9.92, 23.04], [2.48, 7.44, 23.38], [0.08, 4.95, 25.58], [2.56, 4.99, 25.6], [0.05, 7.43, 25.72], [2.68, 7.3, 27.9], [0.26, 4.77, 28.26], [2.6, 0.45, 50.23], [0.12, 5.4, 50.23], [3.4, 6.29, 49.74], [0.92, 1.33, 49.74], [4.5, 2.82, 49.36], [2.02, 7.78, 49.36], [3.25, 9.29, 49.03], [0.77, 4.33, 49.03], [0.06, 9.85, 48.7], [2.54, 4.89, 48.7], [1.77, 2.43, 48.31], [4.25, 7.38, 48.31], [3.38, 3.16, 47.89], [0.91, 8.11, 47.89], [2.37, 9.6, 47.46], [4.85, 4.64, 47.46], [3.36, 6.0, 46.96], [0.88, 1.04, 46.96], [4.06, 1.93, 46.64], [1.58, 6.89, 46.64], [0.19, 9.07, 46.12], [2.67, 4.11, 46.12], [0.88, 5.01, 45.74], [3.36, 0.06, 45.74], [1.85, 1.46, 45.25], [4.33, 6.42, 45.25], [0.88, 7.85, 44.9], [3.36, 2.89, 44.9], [2.57, 8.52, 44.5], [0.09, 3.56, 44.5], [4.16, 1.12, 44.1], [1.68, 6.08, 44.1], [0.89, 1.79, 43.7], [3.37, 6.75, 43.7], [4.88, 8.16, 43.31], [2.4, 3.2, 43.31], [0.9, 4.69, 42.87], [3.38, 9.64, 42.87], [1.62, 0.6, 42.48], [4.1, 5.56, 42.48], [2.63, 7.66, 41.97], [0.15, 2.71, 41.97], [3.35, 3.58, 41.58], [0.87, 8.54, 41.58], [4.33, 0.11, 41.14], [1.85, 5.07, 41.14], [3.36, 6.48, 40.75], [0.88, 1.52, 40.75], [0.09, 7.15, 40.35], [2.57, 2.19, 40.35], [1.68, 9.67, 39.95], [4.16, 4.71, 39.95], [3.37, 0.42, 39.55], [0.89, 5.38, 39.55], [2.4, 6.79, 39.17], [4.88, 1.83, 39.17], [3.38, 3.32, 38.72], [0.9, 8.28, 38.72], [4.1, 9.15, 38.34], [1.62, 4.2, 38.34], [0.15, 6.3, 37.82], [2.63, 1.34, 37.82], [0.87, 2.22, 37.44], [3.35, 7.18, 37.44], [1.85, 8.66, 36.99], [4.33, 3.7, 36.99], [0.88, 5.11, 36.61], [3.36, 0.15, 36.61], [2.57, 5.78, 36.2], [0.09, 0.83, 36.2], [4.16, 8.3, 35.81], [1.68, 3.34, 35.81], [0.88, 8.98, 35.41], [3.37, 4.01, 35.39], [4.89, 5.44, 35.04], [2.42, 0.5, 35.03], [0.9, 1.83, 34.59], [3.36, 6.77, 34.63], [1.62, 7.75, 34.21], [4.1, 2.79, 34.18], [2.65, 4.98, 33.68], [0.18, 0.05, 33.71], [3.4, 1.01, 33.31], [0.9, 5.93, 33.31], [4.34, 7.24, 32.97], [1.87, 2.3, 32.88], [3.37, 3.79, 32.41], [0.88, 8.73, 32.48], [0.02, 4.56, 32.0], [2.52, 9.47, 32.01], [1.61, 6.97, 31.61], [4.21, 2.02, 31.59], [3.4, 7.65, 31.49], [1.04, 2.63, 31.3], [2.27, 4.11, 30.96], [4.75, 9.07, 31.09], [3.5, 0.54, 30.46], [0.61, 5.59, 30.43], [3.95, 6.72, 30.09], [1.83, 1.56, 30.12]], "largest_force_eV_per_A": 0.06}, "run_times": ["structure search with the learned potential PET-MAD and D3 (142 atoms): 215 s on 16 vCPUs (AMD EPYC).", "r²SCAN+rVV10 potentials and edges of a bulk crystal in our DFT code, 2 runs (7 to 20 atoms): 7 to 50 s each on 16 vCPUs (AMD EPYC, Intel Xeon).", "HSE06 band edges of a bulk crystal in our DFT code (7 atoms): 10 s on 16 vCPUs (AMD EPYC).", "HSE06 band edges of a bulk crystal in our DFT code (20 atoms): 26 s on 60 vCPUs (Intel Xeon).", "r²SCAN+rVV10 relaxation of a slab in our DFT code, 3 runs (42 to 142 atoms): 16 to 1,873 s each on 16 vCPUs (AMD EPYC, Intel Xeon).", "r²SCAN+rVV10 single point of a slab in our DFT code, 3 runs (42 to 142 atoms): 12 to 468 s each on 16 vCPUs (AMD EPYC, Intel Xeon)."]}